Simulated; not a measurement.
{"material": "P6₃/mmc Ti₂InN(0001) on I-42d AgAlS₂(110)", "family": "metals on semiconductors and insulators", "design": {"substrate": "AgAlS2", "film": "Ti2InN", "fit": 1}, "method": "One abrupt interface between two stoichiometric slabs in vacuum, at 0 K, with the film strained to the substrate. Indices are on the axes of each space group's standard setting. Each crystal was relaxed beforehand in r²SCAN+rVV10 in VASP. The learned potential PET-MAD ranked its faces and endings, and with D3 chose the arrangement, and but for magnetic metals and some other magnets set the film's thinning and inner displacements and each slab's far face, which DFT holds as they are. r²SCAN+rVV10 in our DFT code (PAW, 480 eV, dipole correction) relaxed up to 6 Å on each side of the interface, and the same atoms of each slab alone, for up to three pairs of endings. The values are those of the pair with the highest work of separation less the cost of its two cuts, which is the potential's less what the bare slabs gain in DFT. Band edges are those of the unstrained bulk crystals in HSE06, plus any spin–orbit shift from r²SCAN in VASP, lined up by the atoms' potentials in each slab's middle, and followed to the interface along any field there.", "check_against_measurements": {"summary": "The barriers were compared with published measurements on 249 pairs, whatever face was measured and with a pair's two barriers related by its measured gap, and were 0.45 eV off for electrons and 0.53 for holes (root mean square), with the largest misses on wide gaps. Their differences between two substrates under one metal beat predicting none, though for electrons only narrowly without the gaps of over 5 eV, but those between two metals on one substrate didn't: they were 0.44 eV off against 0.38, though 70% of those measured at 0.2 eV or more had the right sign. The works were compared with those of 62 pairs, mostly from liquid drops on ceramics or glass and then raised by 28% (the median by which the solid metals' calculated surface energies exceed their liquids' measured surface tensions), and were 0.76 J/m² too high on average, most of all on nitrides, SiC and diamond, and their differences were worse than predicting none (1.04 against 0.54 J/m²). The dipole is unchecked. Where two metals' barriers were calculated to differ by 0.65 eV or more, the measured difference was typically a third of that, so a ranking of metals is the calculation's, and may not hold in real contacts. The 25 electron barriers that were calculated at 0.6 eV or less, with 1.5 eV or more for holes, were 0.5 eV too low on average. About a fifth of the library was added after this comparison: most of its magnets, ordered alloys and semimetals, every crystal of over 24 atoms, and those with Pr, Nd or a noble gas. Eleven electron barriers with those metals, seven of them Cr's, were then 0.77 eV off, or 0.43 without Cr on BN, which was 2.2 eV too low. Three more were stopped unfinished.", "properties": {"electron barrier": {"bar": "missed, with an error in a change of substrate of 0.63 eV, against a bar of 0.40 and 1.31 for predicting no change", "least_change_taken_as_resolved": "0.65 eV"}, "hole barrier": {"bar": "missed, with an error in a change of substrate of 0.80 eV, against a bar of 0.40 and 1.71 for predicting no change", "least_change_taken_as_resolved": "0.8 eV"}}, "failed": {"a barrier's change between two metals on one substrate": "an error of 0.44 eV, against a bar of 0.40 and 0.38 for predicting no change", "work of separation": "an error in a change of 1.04 J/m², against a bar of 0.45 and 0.54 for predicting no change"}}, "known_limit": "Against measurements of liquid metals on crystals with a gap, this method's works of separation did worse than predicting no change. They are those of ideal, clean faces, and can be many times the measured ones, above all on diamond, SiC and nitrides. Our DFT code often warns that a k-mesh, which is shifted off Γ, lacks the crystal's symmetry. For 107 bulk crystals with that warning, the HSE06 gaps were within 0.1 eV of VASP's. Its effect on the slabs is untested.", "warnings": ["Nothing tests how far the two crystals would react in time, or whether this interface could be grown. Other faces, endings or oxygen contents can give very different values."], "caution": "Some of these results are doubtful; see the notes after them.", "substrate": {"formula": "AgAlS2", "space_group": "I-42d", "lattice_lengths_A": [5.707, 5.707, 10.278], "face": "(110)", "cells_in_the_ending": 1, "outer_planes_before_relaxing": "AgAlS, S at 0.4 Å, AgAlS at 2.1 Å, S at 2.4 Å", "on_the_relaxed_bare_face": "each element's outermost atom lies at a depth of 0.0 Å for S, 1.0 Å for Ag and 1.0 Å for Al", "hse06_gap_eV": 3.19, "r2scan_rvv10_gap_without_spin_orbit_coupling_eV": 2.51, "spin_orbit_coupling_included": true, "bare_ionisation_energy_eV": 6.93, "bare_electron_affinity_eV": 3.74}, "film": {"formula": "Ti2InN", "space_group": "P6_3/mmc", "lattice_lengths_A": [3.065, 3.065, 13.999], "face": "(0001)", "cells_in_the_ending": 1, "outer_planes_before_relaxing": "Ti, N at 1.1 Å, Ti at 2.2 Å", "on_the_relaxed_bare_face": "each element's outermost atom lies at a depth of 0.0 Å for Ti, 1.1 Å for N and 4.7 Å for In", "note": "The lattice lengths are the unstrained crystal's, and the bare levels the strained film's.", "bare_work_function_eV": 4.8}, "fit": "16 cells of Ti₂InN(0001) on 3 of AgAlS₂(110), with [10-10] along [001], in 124.4 Å² and 236 atoms; the film is strained by −1.2% and −3.2% in the plane and +1.5% along its normal", "values": {"electron_barrier_eV": 1.0, "hole_barrier_eV": 2.2, "work_of_separation_J_per_m2": 2.75, "shortest_distance_across_A": 2.37, "interface_dipole_eV": 0.07}, "standard_errors": {}, "definitions": {"electron_barrier_eV": "The substrate's conduction edge less the Fermi level.", "hole_barrier_eV": "The Fermi level less the substrate's valence edge.", "work_of_separation_J_per_m2": "The energy to part the interface into two relaxed slabs, with the film still strained.", "shortest_distance_across_A": "The shortest distance between an atom of the substrate and one of the film.", "interface_dipole_eV": "How far joining raises the film's levels against the substrate's, from where a common vacuum level puts them."}, "search": ["the learned potential PET-MAD, with D3's dispersion, relaxed 32 placings of 2 pairs of endings, and has a work of separation of 3.19 J/m² for this one", "AgAlS₂ ends, before relaxing and in one cell of its face, in AgAlS, S at 0.4 Å, AgAlS at 2.1 Å, S at 2.4 Å", "Ti₂InN ends, before relaxing and in one cell of its face, in Ti, N at 1.1 Å, Ti at 2.2 Å"], "other_endings": [], "bonding": "shortest distance across 2.37 Å (Ti–S, the film's atom first); contacts within 1.17 times their covalent radii and 0.7 Å of both atoms' shortest: Ti–S 14.5 per nm² at 2.37–2.85 Å, Ti–Al 6.4 per nm² at 2.57–3.11 Å, Ti–Ag 9.6 per nm² at 2.69–3.01 Å", "structure": {"cell_A": [[-8.083, 6.348, 0.0], [-3.437, -12.696, 0.0], [0.0, 0.0, 44.8]], "symbols": "S Ag Al S S Ag Al S S Ag Al S S Ag Al S S Ag Al S S Ag Al S S Ag Al S S Ag Al S S Ag Al S S Ag Al S S Ag Al S S Ag Al S S Ag Al S S Ag Al S S Ag Al S S Ag Al S S Ag Al S S Ag Al S S Ag Al S S Ag Al S S Ag Al S S Ag Al S S Ag Al S S Ag Al S S Ag Al S S Ag Al S S Ag Al S In Ti N Ti In Ti N Ti In Ti N Ti In Ti N Ti In Ti N Ti In Ti N Ti In Ti N Ti In Ti N Ti In Ti N Ti In Ti N Ti In Ti N Ti In Ti N Ti In Ti N Ti In Ti N Ti In Ti N Ti In Ti N Ti In Ti N Ti In Ti N Ti In Ti N Ti In Ti N Ti In Ti N Ti In Ti N Ti In Ti N Ti In Ti N Ti In Ti N Ti In Ti N Ti In Ti N Ti In Ti N Ti In Ti N Ti In Ti N Ti In Ti N Ti In Ti N Ti", "substrate_atoms": 108, "positions_from_the_learned_potential_A": [[-8.43, 3.83, 7.13], [-4.73, -6.71, 8.11], [-2.02, -3.35, 8.17], [-2.53, -5.47, 7.79], [-3.46, -2.31, 9.51], [-6.01, -3.07, 9.43], [-3.26, -0.05, 9.65], [-7.68, 0.72, 9.9], [-2.83, -5.72, 11.51], [-2.48, -3.21, 11.7], [-4.98, -6.35, 11.69], [-8.19, 4.1, 11.83], [-7.43, 0.93, 13.52], [-3.27, -0.0, 13.7], [-7.31, 3.17, 13.7], [-3.61, -2.52, 13.88], [-8.43, 3.83, 15.54], [-4.99, -6.35, 15.72], [-2.49, -3.17, 15.72], [-2.62, -5.41, 15.9], [-3.39, -2.24, 17.56], [-5.76, -3.17, 17.74], [-3.27, -0.0, 17.74], [-7.65, 0.65, 17.91], [-2.81, -5.71, 19.6], [-2.45, -3.22, 19.65], [-4.93, -6.42, 19.69], [-8.27, 4.11, 20.07], [-7.31, 0.98, 21.51], [-9.7, 0.15, 21.79], [-5.65, -3.15, 21.79], [-3.52, -2.47, 21.86], [-7.64, 3.03, 24.1], [-5.97, -6.32, 23.68], [-3.1, -3.19, 23.93], [-2.69, -6.19, 24.14], [-5.33, -8.87, 7.13], [-6.28, -0.36, 8.11], [-7.0, -9.7, 8.17], [-4.08, 0.88, 7.79], [-8.45, -8.65, 9.51], [-7.55, 3.28, 9.43], [-8.24, -6.4, 9.65], [-1.15, 0.72, 9.9], [-4.38, 0.62, 11.51], [-4.03, 3.14, 11.7], [-6.53, 0.0, 11.69], [-5.1, -8.6, 11.83], [-4.34, -11.76, 13.52], [-8.25, -6.35, 13.7], [-4.21, -9.52, 13.7], [-5.16, 3.83, 13.88], [-5.33, -8.87, 15.54], [-6.53, 0.0, 15.72], [-4.04, 3.17, 15.72], [-4.17, 0.93, 15.9], [-8.38, -8.59, 17.56], [-7.31, 3.17, 17.74], [-8.25, -6.35, 17.74], [-1.12, 0.65, 17.91], [-4.25, 0.58, 19.67], [-3.9, 3.05, 19.66], [-6.39, 0.03, 19.67], [-5.04, -8.62, 20.1], [-4.39, -11.7, 21.62], [-3.63, -0.54, 23.78], [-7.11, 3.21, 21.78], [-8.61, -8.41, 21.56], [-4.67, -9.02, 24.03], [-6.58, -0.01, 23.69], [-8.02, -8.03, 23.67], [-4.4, 2.33, 24.15], [-6.88, -2.52, 7.13], [-7.83, 5.99, 8.11], [-8.55, -3.35, 8.17], [-9.06, -5.47, 7.79], [-10.0, -2.31, 9.51], [-4.46, -9.42, 9.43], [-9.79, -0.05, 9.65], [-6.13, -5.62, 9.9], [-9.36, -5.72, 11.51], [-9.01, -3.21, 11.7], [-11.51, -6.35, 11.69], [-6.65, -2.25, 11.83], [-5.89, -5.41, 13.52], [-9.8, -0.0, 13.7], [-5.76, -3.17, 13.7], [-10.15, -2.52, 13.88], [-6.88, -2.52, 15.54], [0.0, 0.0, 15.72], [-9.03, -3.17, 15.72], [-9.15, -5.41, 15.9], [-9.93, -2.24, 17.56], [-4.21, -9.52, 17.74], [-1.72, -6.35, 17.74], [-6.11, -5.69, 17.91], [-9.47, -5.63, 19.48], [-8.82, -3.21, 19.57], [-0.07, 0.02, 19.8], [-6.59, -2.2, 20.0], [-5.84, -5.35, 21.44], [-8.37, -5.72, 21.73], [-3.95, -9.52, 21.89], [-9.89, -2.48, 21.76], [-6.76, -3.12, 23.88], [-0.71, -0.26, 23.75], [-8.95, -2.16, 23.76], [-9.21, -5.42, 24.11], [-7.26, -4.97, 37.67], [-8.6, -3.91, 35.2], [-8.87, -5.62, 34.07], [-7.26, -4.96, 32.92], [-8.61, -3.9, 30.55], [-7.25, -4.97, 28.17], [-8.87, -5.61, 27.09], [-8.58, -3.89, 25.86], [-4.31, -5.36, 37.67], [-5.65, -4.3, 35.2], [-5.91, -6.02, 34.07], [-4.31, -5.36, 32.92], [-5.65, -4.3, 30.55], [-4.34, -5.38, 28.19], [-5.9, -6.02, 27.01], [-5.64, -4.28, 25.85], [-3.22, -8.14, 37.67], [-4.56, -7.08, 35.2], [-4.82, -8.8, 34.07], [-3.22, -8.13, 32.92], [-4.57, -7.07, 30.55], [-3.23, -8.15, 28.19], [-4.79, -8.79, 27.03], [-4.49, -7.08, 25.8], [-8.35, -2.19, 37.67], [-9.69, -1.13, 35.2], [-9.95, -2.85, 34.07], [-8.35, -2.18, 32.92], [-9.69, -1.12, 30.55], [-8.33, -2.18, 28.19], [-9.93, -2.85, 27.08], [-9.7, -1.11, 25.98], [-5.39, -2.59, 37.67], [-6.73, -1.53, 35.2], [-7.0, -3.24, 34.07], [-5.39, -2.58, 32.92], [-6.74, -1.52, 30.55], [-5.42, -2.59, 28.21], [-6.99, -3.25, 27.05], [-6.74, -1.53, 25.88], [-2.44, -2.98, 37.67], [-3.78, -1.92, 35.2], [-4.04, -3.64, 34.07], [-2.44, -2.98, 32.92], [-3.78, -1.92, 30.55], [-2.4, -2.97, 28.22], [-4.07, -3.66, 27.16], [-3.79, -1.95, 26.09], [-7.56, 2.97, 37.67], [-0.82, -2.32, 35.2], [-9.17, 2.31, 34.07], [-7.56, 2.97, 32.92], [-0.83, -2.31, 30.55], [-7.56, 2.98, 28.15], [-9.17, 2.32, 27.02], [-0.86, -2.31, 25.84], [-9.43, 0.59, 37.67], [-2.69, -4.7, 35.2], [-2.95, -6.42, 34.07], [-9.43, 0.59, 32.92], [-2.7, -4.69, 30.55], [-9.41, 0.61, 28.19], [-2.98, -6.42, 27.14], [-2.75, -4.7, 26.0], [-6.48, 0.19, 37.67], [-7.82, 1.25, 35.2], [-8.08, -0.47, 34.07], [-6.48, 0.2, 32.92], [-7.83, 1.26, 30.55], [-6.49, 0.21, 28.17], [-8.08, -0.46, 27.04], [-7.8, 1.28, 25.88], [-3.52, -0.2, 37.67], [-4.86, 0.86, 35.2], [-5.13, -0.86, 34.07], [-3.52, -0.2, 32.92], [-4.87, 0.86, 30.55], [-3.53, -0.17, 28.21], [-5.16, -0.87, 27.1], [-4.86, 0.83, 25.91], [-0.57, -0.6, 37.67], [-1.91, 0.46, 35.2], [-2.17, -1.26, 34.07], [-0.57, -0.6, 32.92], [-1.91, 0.47, 30.55], [-0.54, -0.61, 28.18], [-2.16, -1.26, 27.1], [-1.92, 0.42, 26.02], [-9.13, -7.35, 37.67], [-10.47, -6.29, 35.2], [-7.3, 4.69, 34.07], [-9.13, -7.34, 32.92], [-10.48, -6.28, 30.55], [-9.12, -7.37, 28.16], [-7.29, 4.68, 26.99], [-10.47, -6.29, 25.92], [-4.61, 2.57, 37.67], [-5.95, 3.63, 35.2], [-6.21, 1.91, 34.07], [-4.61, 2.58, 32.92], [-5.96, 3.64, 30.55], [-4.61, 2.58, 28.15], [-6.22, 1.91, 27.0], [-5.93, 3.6, 25.83], [-5.09, -10.52, 37.67], [-6.43, -9.46, 35.2], [-3.26, 1.52, 34.07], [-5.09, -10.51, 32.92], [-6.44, -9.45, 30.55], [-5.08, -10.51, 28.17], [-3.26, 1.54, 27.03], [-6.4, -9.44, 25.85], [-10.22, -4.57, 37.67], [-3.48, -9.86, 35.2], [-3.74, -11.58, 34.07], [-10.22, -4.56, 32.92], [-3.48, -9.85, 30.55], [-10.22, -4.57, 28.19], [-3.73, -11.56, 27.05], [-3.43, -9.83, 25.9], [-6.17, -7.74, 37.67], [-7.52, -6.68, 35.2], [-7.78, -8.4, 34.07], [-6.17, -7.74, 32.92], [-7.52, -6.68, 30.55], [-6.17, -7.73, 28.13], [-7.76, -8.4, 27.01], [-7.57, -6.64, 25.86]], "relaxed_positions_A": [[-8.43, 3.83, 7.13], [-4.73, -6.71, 8.11], [-2.02, -3.35, 8.17], [-2.53, -5.47, 7.79], [-3.46, -2.31, 9.51], [-6.01, -3.07, 9.43], [-3.26, -0.05, 9.65], [-7.68, 0.72, 9.9], [-2.83, -5.72, 11.51], [-2.48, -3.21, 11.7], [-4.98, -6.35, 11.69], [-8.19, 4.1, 11.83], [-7.43, 0.93, 13.52], [-3.27, 0.0, 13.7], [-7.31, 3.17, 13.7], [-3.61, -2.52, 13.88], [-8.43, 3.83, 15.54], [-4.99, -6.35, 15.72], [-2.49, -3.17, 15.72], [-2.62, -5.41, 15.9], [-3.39, -2.24, 17.56], [-5.76, -3.17, 17.74], [-3.27, 0.0, 17.74], [-7.65, 0.65, 17.91], [-2.83, -5.7, 19.57], [-2.45, -3.22, 19.67], [-4.95, -6.42, 19.7], [-8.26, 4.11, 20.06], [-7.33, 0.97, 21.51], [-9.75, 0.17, 21.77], [-5.64, -3.17, 21.78], [-3.53, -2.47, 21.87], [-7.67, 3.06, 24.08], [-5.99, -6.29, 23.68], [-3.07, -3.21, 23.93], [-2.66, -6.18, 24.15], [-5.33, -8.87, 7.13], [-6.28, -0.36, 8.11], [-7.0, -9.7, 8.17], [-4.08, 0.88, 7.79], [-8.45, -8.65, 9.51], [-7.55, 3.28, 9.43], [-8.24, -6.4, 9.65], [-1.15, 0.72, 9.9], [-4.38, 0.62, 11.51], [-4.03, 3.14, 11.7], [-6.53, 0.0, 11.69], [-5.1, -8.6, 11.83], [-4.34, -11.76, 13.52], [-8.25, -6.35, 13.7], [-4.21, -9.52, 13.7], [-5.16, 3.83, 13.88], [-5.33, -8.87, 15.54], [-6.53, 0.0, 15.72], [-4.04, 3.17, 15.72], [-4.17, 0.93, 15.9], [-8.38, -8.59, 17.56], [-7.31, 3.17, 17.74], [-8.25, -6.35, 17.74], [-1.12, 0.65, 17.91], [-4.25, 0.59, 19.66], [-3.91, 3.07, 19.71], [-6.4, 0.04, 19.69], [-5.02, -8.63, 20.09], [-4.4, -11.71, 21.62], [-3.56, -0.52, 23.78], [-7.1, 3.21, 21.79], [-8.63, -8.36, 21.59], [-4.66, -9.03, 24.03], [-6.52, 0.04, 23.7], [-8.05, -8.08, 23.73], [-4.41, 2.29, 24.16], [-6.88, -2.52, 7.13], [-7.83, 5.99, 8.11], [-8.55, -3.35, 8.17], [-9.06, -5.47, 7.79], [-10.0, -2.31, 9.51], [-4.46, -9.42, 9.43], [-9.79, -0.05, 9.65], [-6.13, -5.62, 9.9], [-9.36, -5.72, 11.51], [-9.01, -3.21, 11.7], [-11.51, -6.35, 11.69], [-6.65, -2.25, 11.83], [-5.89, -5.41, 13.52], [-9.8, 0.0, 13.7], [-5.76, -3.17, 13.7], [-10.15, -2.52, 13.88], [-6.88, -2.52, 15.54], [0.0, 0.0, 15.72], [-9.03, -3.17, 15.72], [-9.15, -5.41, 15.9], [-9.93, -2.24, 17.56], [-4.21, -9.52, 17.74], [-1.72, -6.35, 17.74], [-6.11, -5.69, 17.91], [-9.47, -5.63, 19.47], [-8.8, -3.21, 19.58], [-0.07, 0.01, 19.8], [-6.58, -2.19, 19.99], [-5.89, -5.36, 21.42], [-8.44, -5.62, 21.76], [-3.94, -9.52, 21.91], [-9.87, -2.48, 21.78], [-6.72, -3.09, 23.87], [-0.63, -0.27, 23.74], [-8.92, -2.16, 23.79], [-9.23, -5.39, 24.14], [-7.26, -4.96, 37.76], [-8.6, -3.9, 35.29], [-8.86, -5.62, 34.15], [-7.26, -4.95, 33.01], [-8.61, -3.89, 30.64], [-7.25, -4.96, 28.21], [-8.86, -5.62, 27.13], [-8.58, -3.88, 25.89], [-4.3, -5.36, 37.76], [-5.65, -4.3, 35.29], [-5.91, -6.01, 34.15], [-4.3, -5.35, 33.01], [-5.65, -4.29, 30.64], [-4.33, -5.37, 28.24], [-5.9, -6.01, 27.04], [-5.64, -4.27, 25.89], [-3.22, -8.13, 37.76], [-4.56, -7.07, 35.29], [-4.82, -8.79, 34.15], [-3.22, -8.13, 33.01], [-4.57, -7.07, 30.64], [-3.23, -8.14, 28.23], [-4.78, -8.8, 27.06], [-4.5, -7.08, 25.82], [-8.35, -2.18, 37.76], [-9.69, -1.12, 35.29], [-9.95, -2.84, 34.15], [-8.35, -2.18, 33.01], [-9.69, -1.12, 30.64], [-8.32, -2.19, 28.22], [-9.93, -2.85, 27.13], [-9.67, -1.11, 26.01], [-5.39, -2.58, 37.76], [-6.73, -1.52, 35.29], [-7.0, -3.24, 34.15], [-5.39, -2.57, 33.01], [-6.74, -1.51, 30.64], [-5.41, -2.58, 28.26], [-6.98, -3.25, 27.08], [-6.72, -1.52, 25.9], [-2.44, -2.98, 37.76], [-3.78, -1.92, 35.29], [-4.04, -3.63, 34.15], [-2.44, -2.97, 33.01], [-3.78, -1.91, 30.64], [-2.4, -2.97, 28.26], [-4.06, -3.65, 27.18], [-3.77, -1.94, 26.1], [-7.56, 2.98, 37.76], [-0.82, -2.31, 35.29], [-9.17, 2.32, 34.15], [-7.56, 2.98, 33.01], [-0.83, -2.31, 30.64], [-7.56, 2.98, 28.2], [-9.16, 2.32, 27.07], [-0.84, -2.31, 25.87], [-9.43, 0.59, 37.76], [-2.69, -4.69, 35.29], [-2.95, -6.41, 34.15], [-9.43, 0.6, 33.01], [-2.7, -4.69, 30.64], [-9.41, 0.61, 28.25], [-2.97, -6.42, 27.15], [-2.73, -4.71, 26.04], [-6.48, 0.2, 37.76], [-7.82, 1.26, 35.29], [-8.08, -0.46, 34.15], [-6.48, 0.2, 33.01], [-7.82, 1.26, 30.64], [-6.48, 0.22, 28.21], [-8.07, -0.46, 27.08], [-7.83, 1.27, 25.88], [-3.52, -0.2, 37.76], [-4.86, 0.86, 35.29], [-5.13, -0.86, 34.15], [-3.52, -0.19, 33.01], [-4.87, 0.87, 30.64], [-3.52, -0.17, 28.25], [-5.15, -0.87, 27.13], [-4.86, 0.82, 25.96], [-0.57, -0.6, 37.76], [-1.91, 0.46, 35.29], [-2.17, -1.25, 34.15], [-0.57, -0.59, 33.01], [-1.91, 0.47, 30.64], [-0.54, -0.61, 28.24], [-2.16, -1.25, 27.13], [-1.89, 0.42, 26.01], [-9.13, -7.34, 37.76], [-10.47, -6.28, 35.29], [-7.3, 4.7, 34.15], [-9.13, -7.33, 33.01], [-10.48, -6.27, 30.64], [-9.12, -7.37, 28.21], [-7.29, 4.67, 27.05], [-10.46, -6.3, 25.97], [-4.61, 2.58, 37.76], [-5.95, 3.64, 35.29], [-6.21, 1.92, 34.15], [-4.61, 2.58, 33.01], [-5.96, 3.65, 30.64], [-4.6, 2.58, 28.21], [-6.22, 1.9, 27.05], [-5.94, 3.58, 25.88], [-5.09, -10.51, 37.76], [-6.43, -9.45, 35.29], [-3.26, 1.52, 34.15], [-5.09, -10.51, 33.01], [-6.44, -9.45, 30.64], [-5.08, -10.51, 28.22], [-3.25, 1.54, 27.08], [-6.39, -9.47, 25.87], [-10.22, -4.56, 37.76], [-3.48, -9.85, 35.29], [-3.74, -11.57, 34.15], [-10.22, -4.56, 33.01], [-3.48, -9.84, 30.64], [-10.22, -4.57, 28.24], [-3.72, -11.57, 27.08], [-3.43, -9.85, 25.91], [-6.17, -7.74, 37.76], [-7.52, -6.68, 35.29], [-7.78, -8.4, 34.15], [-6.17, -7.73, 33.01], [-7.52, -6.67, 30.64], [-6.15, -7.74, 28.17], [-7.76, -8.41, 27.06], [-7.56, -6.64, 25.9]], "largest_force_eV_per_A": 0.016}, "notes_on_the_results": {"warnings": ["The joined cell has rearranged, moving an atom of Ag in AgAlS₂ by 2.1 Å, and another search could end elsewhere.", "The crystals have begun to react or mix, and the values include that. These atoms have lost at least half of their shortest bonds to their own crystal, and are bonded to the other: 2 S of AgAlS₂ (from Al to Ti), 1 Al of AgAlS₂ (from S to Ti), 3 S of AgAlS₂ (from Ag to Ti) and 1 Ag of AgAlS₂ (from S to Ti)."]}, "run_times": ["structure search with the learned potential PET-MAD and D3 (236 atoms): 595 s on 16 vCPUs (AMD EPYC).", "r²SCAN+rVV10 potentials and edges of a bulk crystal in our DFT code (8 atoms): 5 s on 16 vCPUs (AMD EPYC).", "HSE06 band edges of a bulk crystal in our DFT code (8 atoms): 9 s on 16 vCPUs (AMD EPYC).", "r²SCAN+rVV10 relaxation of a slab in our DFT code, 3 runs (108 to 236 atoms): 61 to 1,145 s each on 16 vCPUs (Intel Xeon).", "r²SCAN+rVV10 single point of a slab in our DFT code (236 atoms): 681 s on 60 vCPUs (Intel Xeon).", "r²SCAN+rVV10 single point of a slab in our DFT code, 2 runs (108 to 128 atoms): 66 to 189 s each on 16 vCPUs (AMD EPYC, Intel Xeon)."]}